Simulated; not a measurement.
{"material": "P4₂/nmc HfO₂(100) on P2₁/c Ba₃As₁₄(010)", "family": "junctions of semiconductors and insulators", "design": {"substrate": "Ba3As14", "film": "HfO2 P4_2/nmc", "fit": 1}, "method": "One abrupt interface between two stoichiometric slabs in vacuum, at 0 K, with the film strained to the substrate. Indices are on the axes of each space group's standard setting. Each crystal was relaxed beforehand in r²SCAN+rVV10 in VASP. The learned potential PET-MAD ranked its faces and endings, and with D3 chose the arrangement, and but for magnetic metals and some other magnets set the film's thinning and inner displacements and each slab's far face, which DFT holds as they are. r²SCAN+rVV10 in our DFT code (PAW, 480 eV, dipole correction) relaxed up to 6 Å on each side of the interface, and the same atoms of each slab alone, for up to three pairs of endings. The values are those of the pair with the highest work of separation less the cost of its two cuts, which is the potential's less what the bare slabs gain in DFT. Band edges are those of the unstrained bulk crystals in HSE06, plus any spin–orbit shift from r²SCAN in VASP, lined up by the atoms' potentials in each slab's middle, and followed to the interface along any field there.", "check_against_measurements": {"summary": "The valence offsets were compared with published measurements on 103 pairs, whatever face was measured, and the conduction offsets on 40, many of them derived from measured gaps. They were 0.91 and 0.93 eV off (root mean square). Half of the valence offsets were within 0.38 eV, but 19 missed by over 1 eV, and the worst by 3.9 eV. Sorted afterwards, those with a face that is said to be made neutral by a partly filled plane, or with a warning of a field, did no better than predicting no change, and those with a gap of over 6 eV were about 1.2 eV off. The work and the dipole are unchecked. About a fifth of the library was added after this comparison: most of its magnets, ordered alloys and semimetals, every crystal of over 24 atoms, and those with Pr, Nd or a noble gas.", "properties": {"valence offset": {"bar": "missed, with a mean error in a change of 0.92 eV, against a bar of 0.35 and 1.76 for predicting no change", "least_change_taken_as_resolved": "0.95 eV"}, "conduction offset": {"bar": "missed, with a mean error in a change of 0.70 eV, against a bar of 0.35 and 1.42 for predicting no change", "least_change_taken_as_resolved": "0.95 eV"}}}, "warnings": ["Only those faces of Ba₃As₁₄ that have small cells were tried, so it may have one of lower energy.", "Nothing tests how far the two crystals would react in time, or whether this interface could be grown. Other faces, endings or oxygen contents can give very different values."], "caution": "Some of these results are doubtful; see the notes after them.", "substrate": {"formula": "Ba3As14", "space_group": "P2_1/c", "lattice_lengths_A": [6.878, 13.681, 12.175], "face": "(010)", "cells_in_the_ending": 1, "outer_planes_before_relaxing": "As, As at 0.8 Å, As at 1.3 Å, BaAs at 1.8 Å (the cut goes through a plane of As₂, and leaves it partly filled, with As)", "on_the_relaxed_bare_face": "each element's outermost atom lies at a depth of 0.0 Å for As and 2.1 Å for Ba", "hse06_gap_eV": 1.76, "r2scan_rvv10_gap_without_spin_orbit_coupling_eV": 1.4, "spin_orbit_coupling_included": true, "bare_ionisation_energy_eV": 5.55, "bare_electron_affinity_eV": 3.79}, "film": {"formula": "HfO2", "space_group": "P4_2/nmc", "lattice_lengths_A": [3.564, 3.564, 5.152], "face": "(100)", "cells_in_the_ending": 1, "outer_planes_before_relaxing": "HfO₂, HfO₂ at 1.8 Å", "on_the_relaxed_bare_face": "each element's outermost atom lies at a depth of 0.0 Å for O and 0.3 Å for Hf", "note": "The lattice lengths are the unstrained crystal's, and the bare levels the strained film's.", "hse06_gap_eV": 6.3, "r2scan_rvv10_gap_without_spin_orbit_coupling_eV": 5.16, "spin_orbit_coupling_included": true, "bare_ionisation_energy_eV": 7.26, "bare_electron_affinity_eV": 0.95}, "fit": "4 cells of HfO₂(100) on 1 of Ba₃As₁₄(010), with [010] along [100], in 69.2 Å² and 200 atoms; the film is strained by −2.3% and −3.5% in the plane and +2.9% along its normal", "values": {"valence_offset_eV": -4.0, "conduction_offset_eV": 0.55, "work_of_separation_J_per_m2": 0.62, "shortest_distance_across_A": 2.64, "interface_dipole_eV": -2.29, "alignment": "straddling (type I), with the lower conduction edge in Ba₃As₁₄ and the higher valence edge in Ba₃As₁₄"}, "standard_errors": {}, "definitions": {"valence_offset_eV": "The film's valence edge less the substrate's.", "conduction_offset_eV": "The film's conduction edge less the substrate's.", "work_of_separation_J_per_m2": "The energy to part the interface into two relaxed slabs, with the film still strained.", "shortest_distance_across_A": "The shortest distance between an atom of the substrate and one of the film.", "interface_dipole_eV": "How far joining raises the film's levels against the substrate's, from where a common vacuum level puts them."}, "search": ["the learned potential PET-MAD, with D3's dispersion, relaxed 32 placings, and has a work of separation of 0.73 J/m² for this one", "Ba₃As₁₄ ends, before relaxing and in one cell of its face, in As, As at 0.8 Å, As at 1.3 Å, BaAs at 1.8 Å (the cut goes through a plane of As₂, and leaves it partly filled, with As)", "HfO₂ ends, before relaxing and in one cell of its face, in HfO₂, HfO₂ at 1.8 Å"], "other_endings": [], "bonding": "shortest distance across 2.64 Å (O–Ba, the film's atom first); contacts within 1.17 times their covalent radii and 0.7 Å of both atoms' shortest: O–Ba 5.8 per nm² at 2.64–3.02 Å, Hf–As 2.9 per nm² at 2.71–3.05 Å", "structure": {"cell_A": [[6.878, 0.0, 0.0], [-0.032, 10.067, 0.0], [0.0, 0.0, 64.0]], "symbols": "As As As Ba As As As As Ba As As As As Ba As As As As As As Ba As As As As Ba As As As As Ba As As As As As As Ba As As As As Ba As As As As Ba As As As As As As Ba As As As As Ba As As As As Ba As As As Hf O O Hf O O Hf O O Hf O O Hf O O Hf O O Hf O O Hf O O Hf O O Hf O O Hf O O Hf O O Hf O O Hf O O Hf O O Hf O O Hf O O Hf O O Hf O O Hf O O Hf O O Hf O O Hf O O Hf O O Hf O O Hf O O Hf O O Hf O O Hf O O Hf O O Hf O O Hf O O Hf O O Hf O O Hf O O Hf O O Hf O O Hf O O Hf O O Hf O O Hf O O Hf O O Hf O O Hf O O", "substrate_atoms": 68, "positions_from_the_learned_potential_A": [[1.08, 8.62, 7.74], [2.75, 7.13, 8.69], [1.45, 5.11, 9.12], [1.79, 0.87, 9.9], [6.26, 8.39, 9.36], [6.52, 6.11, 10.28], [2.9, 8.13, 10.93], [6.08, 1.9, 11.64], [3.47, 5.04, 11.76], [0.6, 8.01, 11.59], [3.86, 1.78, 12.48], [0.4, 3.76, 12.76], [0.67, 1.39, 13.61], [4.74, 8.78, 13.8], [5.68, 4.77, 14.21], [4.28, 2.82, 14.65], [2.55, 6.35, 14.69], [6.0, 1.32, 15.46], [0.82, 7.85, 15.51], [2.22, 9.81, 15.95], [1.32, 3.75, 16.36], [4.09, 6.43, 16.55], [3.8, 8.79, 17.42], [0.43, 6.8, 17.68], [4.18, 3.16, 18.45], [0.0, 0.0, 18.5], [2.67, 6.9, 18.55], [6.42, 3.27, 19.32], [3.05, 1.28, 19.58], [2.75, 3.64, 20.45], [5.53, 6.32, 20.64], [4.63, 0.26, 21.05], [6.02, 2.22, 21.49], [0.84, 8.75, 21.54], [4.3, 3.71, 22.31], [2.57, 7.25, 22.35], [1.17, 5.29, 22.79], [2.1, 1.28, 23.2], [6.18, 8.67, 23.39], [6.47, 6.31, 24.26], [2.96, 8.3, 24.52], [6.12, 1.87, 25.29], [3.42, 5.03, 25.34], [0.73, 8.2, 25.39], [3.88, 1.77, 26.16], [0.37, 3.76, 26.42], [0.67, 1.39, 27.29], [4.74, 8.78, 27.48], [5.68, 4.77, 27.89], [4.28, 2.82, 28.33], [2.55, 6.35, 28.38], [6.0, 1.32, 29.15], [0.82, 7.85, 29.19], [2.22, 9.81, 29.63], [1.26, 3.8, 30.03], [4.07, 6.4, 30.23], [3.79, 8.77, 31.09], [0.42, 6.81, 31.37], [3.94, 2.81, 31.94], [6.82, 9.99, 32.17], [2.65, 6.88, 32.22], [6.21, 3.08, 32.58], [2.98, 1.2, 33.56], [2.66, 3.64, 33.9], [0.66, 6.25, 35.58], [4.82, 0.49, 34.88], [6.07, 2.64, 34.94], [4.44, 4.39, 35.26], [0.7, 3.42, 55.9], [5.86, 2.26, 56.26], [5.85, 4.69, 56.18], [5.86, 0.94, 54.58], [0.7, 2.11, 54.34], [0.69, 4.63, 54.28], [0.7, 3.91, 52.3], [5.86, 2.88, 52.34], [5.85, 5.43, 52.47], [5.86, 1.42, 50.58], [0.7, 2.49, 50.58], [0.69, 4.97, 50.58], [0.7, 3.98, 48.75], [5.86, 2.9, 48.75], [5.85, 5.46, 48.75], [5.86, 1.42, 46.92], [0.7, 2.49, 46.92], [0.69, 4.97, 46.92], [0.7, 3.98, 45.08], [5.86, 2.9, 45.08], [5.85, 5.46, 45.08], [5.86, 1.42, 43.25], [0.7, 2.49, 43.25], [0.69, 4.97, 43.25], [0.69, 3.88, 41.54], [5.85, 2.86, 41.49], [5.81, 5.44, 41.42], [5.83, 1.22, 39.4], [0.71, 2.37, 39.65], [0.7, 4.93, 39.75], [0.68, 3.75, 38.11], [5.81, 2.69, 37.84], [6.04, 5.21, 37.74], [0.68, 8.45, 55.9], [5.84, 7.29, 56.26], [5.84, 9.73, 56.18], [5.85, 5.97, 54.58], [0.69, 7.15, 54.34], [0.68, 9.66, 54.28], [0.68, 8.94, 52.3], [5.84, 7.91, 52.34], [5.87, 0.4, 52.47], [5.84, 6.45, 50.58], [0.69, 7.53, 50.58], [0.68, 10.0, 50.58], [0.68, 9.01, 48.75], [5.84, 7.94, 48.75], [5.87, 0.43, 48.75], [5.84, 6.45, 46.92], [0.69, 7.53, 46.92], [0.68, 10.0, 46.92], [0.68, 9.01, 45.08], [5.84, 7.94, 45.08], [5.87, 0.43, 45.08], [5.84, 6.45, 43.25], [0.69, 7.53, 43.25], [0.68, 10.0, 43.25], [0.68, 9.03, 41.45], [5.84, 7.89, 41.12], [5.86, 0.36, 41.42], [5.85, 6.29, 39.5], [0.7, 7.37, 39.04], [0.69, 9.89, 39.59], [0.7, 8.91, 37.7], [5.99, 7.97, 36.74], [5.9, 0.11, 37.75], [4.14, 3.42, 55.9], [2.42, 2.26, 56.26], [2.42, 4.69, 56.18], [2.42, 0.94, 54.58], [4.14, 2.11, 54.34], [4.13, 4.63, 54.28], [4.14, 3.91, 52.3], [2.42, 2.88, 52.34], [2.41, 5.43, 52.47], [2.42, 1.42, 50.58], [4.14, 2.49, 50.58], [4.13, 4.97, 50.58], [4.14, 3.98, 48.75], [2.42, 2.9, 48.75], [2.41, 5.46, 48.75], [2.42, 1.42, 46.92], [4.14, 2.49, 46.92], [4.13, 4.97, 46.92], [4.14, 3.98, 45.08], [2.42, 2.9, 45.08], [2.41, 5.46, 45.08], [2.42, 1.42, 43.25], [4.14, 2.49, 43.25], [4.13, 4.97, 43.25], [4.14, 3.9, 41.49], [2.41, 2.88, 41.53], [2.46, 5.45, 41.42], [2.44, 1.2, 39.37], [4.1, 2.38, 39.63], [4.13, 4.92, 39.6], [4.07, 3.78, 37.9], [2.39, 2.66, 37.74], [2.26, 5.19, 37.75], [4.12, 8.45, 55.9], [2.4, 7.29, 56.26], [2.4, 9.73, 56.18], [2.41, 5.97, 54.58], [4.13, 7.15, 54.34], [4.11, 9.66, 54.28], [4.12, 8.94, 52.3], [2.4, 7.91, 52.34], [2.43, 0.4, 52.47], [2.41, 6.45, 50.58], [4.13, 7.53, 50.58], [4.11, 10.0, 50.58], [4.12, 9.01, 48.75], [2.4, 7.94, 48.75], [2.43, 0.43, 48.75], [2.41, 6.45, 46.92], [4.13, 7.53, 46.92], [4.11, 10.0, 46.92], [4.12, 9.01, 45.08], [2.4, 7.94, 45.08], [2.43, 0.43, 45.08], [2.41, 6.45, 43.25], [4.13, 7.53, 43.25], [4.11, 10.0, 43.25], [4.12, 9.05, 41.44], [2.41, 7.89, 41.12], [2.44, 0.37, 41.41], [2.42, 6.29, 39.51], [4.13, 7.34, 38.87], [4.12, 9.84, 39.52], [4.13, 8.88, 37.48], [2.29, 7.97, 36.71], [2.45, 0.1, 37.71]], "relaxed_positions_A": [[1.08, 8.62, 7.74], [2.75, 7.13, 8.69], [1.45, 5.11, 9.12], [1.79, 0.87, 9.9], [6.26, 8.39, 9.36], [6.52, 6.11, 10.28], [2.9, 8.13, 10.93], [6.08, 1.9, 11.64], [3.47, 5.04, 11.76], [0.6, 8.01, 11.59], [3.86, 1.78, 12.48], [0.4, 3.76, 12.76], [0.67, 1.39, 13.61], [4.74, 8.78, 13.8], [5.68, 4.77, 14.21], [4.28, 2.82, 14.65], [2.55, 6.35, 14.69], [6.0, 1.32, 15.46], [0.82, 7.85, 15.51], [2.22, 9.81, 15.95], [1.32, 3.75, 16.36], [4.09, 6.43, 16.55], [3.8, 8.79, 17.42], [0.43, 6.8, 17.68], [4.18, 3.16, 18.45], [0.0, 0.0, 18.5], [2.67, 6.9, 18.55], [6.42, 3.27, 19.32], [3.05, 1.28, 19.58], [2.75, 3.64, 20.45], [5.53, 6.32, 20.64], [4.63, 0.26, 21.05], [6.02, 2.22, 21.49], [0.84, 8.75, 21.54], [4.3, 3.71, 22.31], [2.57, 7.25, 22.35], [1.17, 5.29, 22.79], [2.1, 1.28, 23.2], [6.18, 8.67, 23.39], [6.47, 6.31, 24.26], [2.96, 8.3, 24.52], [6.12, 1.87, 25.29], [3.42, 5.03, 25.34], [0.73, 8.2, 25.39], [3.88, 1.77, 26.16], [0.37, 3.76, 26.42], [0.67, 1.39, 27.29], [4.74, 8.78, 27.48], [5.68, 4.77, 27.89], [4.28, 2.82, 28.33], [2.55, 6.35, 28.38], [6.0, 1.32, 29.15], [0.82, 7.85, 29.19], [2.22, 9.81, 29.63], [1.32, 3.76, 30.0], [4.07, 6.41, 30.24], [3.75, 8.76, 31.14], [0.39, 6.77, 31.36], [4.01, 2.75, 31.96], [6.83, 9.97, 32.09], [2.61, 6.86, 32.23], [6.27, 3.14, 32.64], [3.03, 1.17, 33.63], [2.68, 3.59, 33.92], [0.65, 6.27, 35.41], [4.87, 0.48, 34.95], [6.11, 2.64, 34.97], [4.47, 4.42, 35.24], [0.7, 3.39, 55.88], [5.86, 2.23, 56.23], [5.85, 4.66, 56.15], [5.86, 0.91, 54.55], [0.7, 2.08, 54.32], [0.69, 4.6, 54.25], [0.7, 3.88, 52.28], [5.85, 2.85, 52.32], [5.85, 5.4, 52.44], [5.86, 1.39, 50.56], [0.7, 2.46, 50.56], [0.69, 4.94, 50.56], [0.7, 3.95, 48.73], [5.85, 2.87, 48.73], [5.85, 5.43, 48.73], [5.86, 1.39, 46.89], [0.7, 2.46, 46.89], [0.69, 4.94, 46.89], [0.7, 3.95, 45.06], [5.85, 2.87, 45.06], [5.85, 5.43, 45.06], [5.86, 1.39, 43.22], [0.7, 2.46, 43.23], [0.69, 4.94, 43.22], [0.69, 3.87, 41.48], [5.85, 2.86, 41.49], [5.81, 5.44, 41.39], [5.82, 1.23, 39.39], [0.71, 2.38, 39.64], [0.7, 4.92, 39.7], [0.66, 3.75, 38.05], [5.78, 2.71, 37.89], [6.06, 5.23, 37.7], [0.68, 8.42, 55.88], [5.84, 7.26, 56.23], [5.83, 9.7, 56.15], [5.84, 5.94, 54.55], [0.68, 7.12, 54.32], [0.67, 9.63, 54.25], [0.68, 8.91, 52.28], [5.84, 7.88, 52.32], [5.86, 0.37, 52.44], [5.84, 6.42, 50.56], [0.68, 7.5, 50.56], [0.67, 9.97, 50.56], [0.68, 8.98, 48.73], [5.84, 7.91, 48.73], [5.86, 0.4, 48.73], [5.84, 6.42, 46.89], [0.68, 7.5, 46.89], [0.67, 9.97, 46.89], [0.68, 8.98, 45.06], [5.84, 7.91, 45.06], [5.86, 0.4, 45.06], [5.84, 6.42, 43.22], [0.68, 7.5, 43.23], [0.67, 9.97, 43.22], [0.68, 9.02, 41.4], [5.83, 7.89, 41.11], [5.86, 0.36, 41.4], [5.85, 6.28, 39.44], [0.7, 7.39, 39.05], [0.69, 9.9, 39.56], [0.7, 8.9, 37.66], [5.99, 7.96, 36.74], [5.89, 0.12, 37.75], [4.13, 3.39, 55.88], [2.42, 2.23, 56.23], [2.41, 4.66, 56.15], [2.42, 0.91, 54.55], [4.14, 2.08, 54.32], [4.13, 4.6, 54.25], [4.14, 3.88, 52.28], [2.42, 2.85, 52.32], [2.41, 5.4, 52.44], [2.42, 1.39, 50.56], [4.14, 2.46, 50.56], [4.13, 4.94, 50.56], [4.13, 3.95, 48.73], [2.42, 2.87, 48.73], [2.41, 5.43, 48.73], [2.42, 1.39, 46.89], [4.14, 2.46, 46.89], [4.13, 4.94, 46.89], [4.13, 3.95, 45.06], [2.42, 2.87, 45.06], [2.41, 5.43, 45.06], [2.42, 1.39, 43.22], [4.14, 2.46, 43.23], [4.13, 4.94, 43.22], [4.13, 3.88, 41.42], [2.4, 2.88, 41.55], [2.46, 5.44, 41.38], [2.43, 1.2, 39.35], [4.08, 2.37, 39.68], [4.14, 4.92, 39.56], [4.03, 3.8, 37.84], [2.39, 2.65, 37.74], [2.26, 5.19, 37.72], [4.12, 8.42, 55.88], [2.4, 7.26, 56.23], [2.4, 9.7, 56.15], [2.4, 5.94, 54.55], [4.12, 7.12, 54.32], [4.11, 9.63, 54.25], [4.12, 8.91, 52.28], [2.4, 7.88, 52.32], [2.42, 0.37, 52.44], [2.4, 6.42, 50.56], [4.12, 7.5, 50.56], [4.11, 9.97, 50.56], [4.12, 8.98, 48.73], [2.4, 7.91, 48.73], [2.43, 0.4, 48.73], [2.4, 6.42, 46.89], [4.12, 7.5, 46.89], [4.11, 9.97, 46.89], [4.12, 8.98, 45.06], [2.4, 7.91, 45.06], [2.43, 0.4, 45.06], [2.4, 6.42, 43.22], [4.12, 7.5, 43.23], [4.11, 9.97, 43.22], [4.12, 9.04, 41.39], [2.41, 7.89, 41.12], [2.44, 0.37, 41.4], [2.42, 6.29, 39.46], [4.13, 7.35, 38.86], [4.11, 9.85, 39.5], [4.13, 8.89, 37.42], [2.29, 7.95, 36.71], [2.45, 0.1, 37.68]], "largest_force_eV_per_A": 0.026}, "notes_on_the_results": {"warnings": ["Ba₃As₁₄'s bare levels, and so the dipole, are those of its partly filled plane, and may be far from a real surface's. So may the line-up, where the crystals hardly bond.", "In the slab of HfO₂, the elements' potentials have shifted from the bulk's by amounts that differ by 0.28 eV, and their mean places its edges.", "The joined cell has rearranged, moving an atom of Ba in Ba₃As₁₄ by 2.3 Å, and another search could end elsewhere."]}, "run_times": ["structure search with the learned potential PET-MAD and D3 (200 atoms): 754 s on 16 vCPUs (AMD EPYC).", "r²SCAN+rVV10 potentials and edges of a bulk crystal in our DFT code, 2 runs (6 to 34 atoms): 4 to 16 s each on 16 vCPUs (AMD EPYC).", "HSE06 band edges of a bulk crystal in our DFT code (34 atoms): 66 s on 60 vCPUs (Intel Xeon).", "HSE06 band edges of a bulk crystal in our DFT code (6 atoms): 7 s on 16 vCPUs (AMD EPYC).", "r²SCAN+rVV10 relaxation of a slab in our DFT code, 3 runs (68 to 200 atoms): 94 to 1,251 s each on 16 vCPUs (AMD EPYC, Intel Xeon).", "r²SCAN+rVV10 single point of a slab in our DFT code, 3 runs (68 to 200 atoms): 87 to 500 s each on 16 vCPUs (AMD EPYC, Intel Xeon)."]}